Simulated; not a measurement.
{"formula": "Fr2CaCl4", "space_group": "I4/mmm", "property": "Bader charges", "method": {"name": "r²SCAN+rVV10, with Bader's analysis of the density", "program": "our DFT code", "known_error": "In our tests on over 100 crystals, our DFT code's and VASP's mean charges of an element differed by 0.01 e in the median, and by about 0.3 e at most, in perchlorates, where our DFT code's match a calculation with all the electrons."}, "notes": ["A Bader charge is not an oxidation state: in a salt it's usually smaller, and in an alloy it also counts how the atoms share the space.", "Our own script averages the atoms' charges, and gives any maximum of the density on a bond between two like atoms of a non-metal or metalloid to those atoms.", "The values leave out spin–orbit coupling.", "The remaining notes are on the crystal's structure and ground state.", "Nearly all the compounds of Fr from which the hull is built are copies of like elements' compounds, so a missing competing phase is likelier than usual.", "The gap of a halide in r²SCAN+rVV10 is typically 25 to 35% too narrow, by our tests."], "structure": {"cell": {"a": 5.355, "c": 17.477}, "sites": [["Fr", "4e", 0, 0, 0.3557], ["Ca", "2a", 0, 0, 0], ["Cl", "4c", 0, 0.5, 0], ["Cl", "4e", 0, 0, 0.1557]], "relaxed_in": "r²SCAN+rVV10", "starting_structure": "a guess, made by putting other elements into another crystal's structure, with its cell estimated from like compounds, by learned potentials and a fit to DFT's volumes"}, "values": {"mean_charges_e": {"Fr": 0.88, "Ca": 1.58, "Cl": -0.84}, "mean_basin_volumes_Å3": {"Fr": 43.8, "Ca": 12.6, "Cl": 35.1}}, "ground_state": {"method": "r²SCAN+rVV10", "program": "our DFT code", "energy_above_hull_meV_per_atom": 8, "magnetic_order": "none"}, "notes_on_the_results": {"notes": ["The basins leave out 4% of the cell, where the density is under 0.001 electrons per bohr³."]}, "run_times": {"this_property": ["Our DFT code, r²SCAN+rVV10 single point with Bader charges (7 atoms, 147 k-points): 18 s on 4 vCPUs (Intel Xeon)."]}}